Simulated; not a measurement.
{"formula": "Bi2V3S6", "space_group": "P6_3/mcm", "property": "magnetic ground state among collinear orders", "method": {"name": "r²SCAN", "program": "dft", "known_error": "On metals of V to Ni other than oxides and halides in our tests, it told rightly whether a magnet has a net moment or is an antiferromagnet in 82 of 96, made strong magnets' net moments 14% too large on average, and gave moments to 13 of 22 that have no magnetic order. Its competing phases and elements may have used any of our builds. Put on one zero, their energies agreed within 0.13 meV per atom in nine of ten, but about one magnetic run in fifty ended in another state."}, "notes": ["The moments are spins alone, and a site's is that within a sphere whose radius is about 0.4 of its atom's shortest bond.", "A label such as S1 counts that element's sites, in the structure's order.", "The values with spin–orbit coupling rest on a further run, with no atom moved and the spins started along c. All the others leave it out.", "Plain r²SCAN's moments in the antiferromagnetic metals that we tested were about right where the measured ones are large, but 1 to 2 μB too high where those are about 2 μB or less. Plain r²SCAN also gives moments, small or large, to many metals that have no magnetic order.", "Without a U, r²SCAN can turn an insulating sulfide or selenide with moments into a metal, as r²SCAN did GaV₄S₈ in our tests, though most such metals had no gap in HSE06 either."], "caution": "Some of these results are doubtful; see the notes after them.", "values": {"magnetic_order": "antiferromagnetic", "kind_of_order_is_decided_in_this_method": true, "net_moment_μB_per_formula_unit": 0.0, "site_moments_μB": {"V": [1.0, -1.0, 0.69, -0.69], "S1": [0.08, -0.08]}, "with_spin_orbit": {"sizes_of_spin_moments_μB": {"V": {"from": 0.67, "to": 0.98}}}, "without_it_on_the_same_k_points": {"sizes_of_spin_moments_μB": {"V": {"from": 0.68, "to": 0.99}}}, "list_of_orders": [{"order": "the ground state's order (spins opposed in none of the V–V pairs at 3.11 Å, 2/3 at 3.25 Å and all at 8.69 Å)", "energy_meV_per_magnetic_atom": -11.6}, {"order": "spins opposed in 2/3 of the V–V pairs at 3.11 Å, 1/3 at 3.25 Å and 1/3 at 8.69 Å (0.7 μB on V)", "energy_meV_per_magnetic_atom": -4.6}, {"order": "spins opposed in none of the V–V pairs at 3.11 Å, none at 3.25 Å and all at 8.69 Å (0.4 μB on only 2/3 of the V)", "energy_meV_per_magnetic_atom": -1.6}, {"order": "spins opposed in none of the V–V pairs at 3.11 Å, none at 3.25 Å and all at 8.69 Å (0.2 μB on V)", "energy_meV_per_magnetic_atom": -1.2}, {"order": "no moments", "energy_meV_per_magnetic_atom": 0}]}, "structure": {"cell": {"a": 5.619, "c": 16.94}, "sites": [["Bi", "4d", "1/3", "2/3", 0], ["V", "6g", 0.3219, 0, 0.25], ["S", "4e", 0, 0, 0.1616], ["S", "8h", "1/3", "2/3", 0.1666]], "relaxed_in": "r²SCAN", "starting_structure": "a guess, made by putting other elements into another crystal's structure, and relaxing or resizing it with learned potentials"}, "ground_state": {"method": "r²SCAN", "program": "dft", "energy_above_hull_meV_per_atom": 55}, "notes_on_the_results": {"notes": ["By their coarse meshes of k-points, the list's energies can be several meV off.", "Spins are parallel out to 3.13 Å, and opposed in 2/3 of the V–V pairs at 3.30 Å. The spins form (102) layers 1.5 Å apart, three up and three down.", "This is the lowest state found from 12 collinear starts. The list's distances and energies, per V, are from rougher runs with fewer k-points, on the structure relaxed from parallel spins. With the two compared states relaxed and with the full k-points, this state lies 27 meV per V below the state without moments. The list leaves out further states, from −0.3 up.", "In its magnetic order, a distortion shifts atoms by up to 0.03 Å, which is averaged out in the structure that is given.", "Spin–orbit coupling takes the ground state's density of states at the Fermi level from 0.11 to 0.09 per eV per atom."]}}